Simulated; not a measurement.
{"series": "Adsorption of the compounds MF6 on TiN(111), with a full layer of NH in the places of the next N", "what_changes": "the central atom M", "about": "These values are gathered from the members' own records, and the series may have further members that aren't given here. A pair of members is compared in the methods that have both. The methods disagree on it if two put it in opposite orders, each by more than any stated margin, and it's otherwise too close to tell if one is within that margin. Signs are counted likewise. A percentage is null where the mean size is within the margin. Agreement between methods doesn't show that they're right.", "quantities": [{"quantity": "adsorption energy, in eV", "methods_and_checks": ["Plane-wave PAW DFT, with one adsorbate in a periodic slab's cell. A learned potential proposed the poses, r²SCAN+rVV10 relaxed the best, and the other functionals took its lowest structure, which they relaxed again on metals and left as it was elsewhere, so another form may be lower in them. Each value is for the lowest structure found in which the adsorbate stays whole, counted from the clean slab and the free adsorbate, and is negative for binding. A member that reacted in every start, or in effect in its lowest structure, is missing. Reactions weren't searched for and no barrier was calculated, so a member with no remark on a lower product may be only metastable too. Members can also differ in their cell, as each one's coverage shows, and unlike surfaces in their slab's thickness and in how fully they're ended."], "members": [{"member": "SF6", "note": "1.1 per nm²; no bond to the surface; the search also met a lower product of a reaction, at -3.07 eV in r²SCAN+rVV10; its class is unchecked against measurements; its own record has a doubt", "r²SCAN+rVV10": -0.27}, {"member": "MoF6", "note": "1.1 per nm²; hydrogen-bonded; its class is unchecked against measurements", "r²SCAN+rVV10": -2.1, "rev-vdW-DF2": -1.65, "vdW-DF2": -1.99}, {"member": "WF6", "note": "1.1 per nm²; no bond to the surface; its class is unchecked against measurements", "r²SCAN+rVV10": -1.23, "rev-vdW-DF2": -1.0, "vdW-DF2": -1.22}], "agreement": {"margin": 0.05, "all methods": {"on_each_member's_sign": {"agree": 2, "disagree": 0}, "on_each_pair's_order": {"agree": 1, "disagree": 0}}, "rev-vdW-DF2 against r²SCAN+rVV10": {"on_each_member's_sign": {"agree": 2, "disagree": 0}, "on_each_pair's_order": {"agree": 1, "disagree": 0}, "mean_difference": 0.34, "mean_absolute_difference_as_percent_of_the_mean_size": 20.4, "mean_absolute_difference_in_changes_between_members_as_percent_of_their_mean_size": 25.3}, "vdW-DF2 against r²SCAN+rVV10": {"on_each_member's_sign": {"agree": 2, "disagree": 0}, "on_each_pair's_order": {"agree": 1, "disagree": 0}, "mean_difference": 0.06, "mean_absolute_difference_as_percent_of_the_mean_size": 3.6, "mean_absolute_difference_in_changes_between_members_as_percent_of_their_mean_size": 11.5}}}]}